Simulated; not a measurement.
{"reaction": "TaF5 + H2O2 → Ta(OOH)F4 + HF", "what": "Protolysis in the gas: the OOH of H2O2 takes the place of F on Ta, and that leaves with its H.", "about": "One reaction of two uncharged molecules in the gas. The first is a precursor for atomic layer or chemical vapour deposition, a fragment of one or the product of its earlier exchanges, and the other a co-reactant, etchant, by-product or radical that it may meet. Such reactions run where doses overlap, and are only analogues of those on a surface. The reaction was listed by rule, so the same pair may react faster in another way, and its molecules may never have been made. Each is taken as a monomer, though some, such as BH3 and many of Al's, dimerise. Formulas show which atoms are joined, and no multiple bonds.", "method": {"program": "PySCF 2.15.1, in Gaussian basis sets with density fitting. Elements beyond Kr have scalar-relativistic core potentials, and lighter ones no relativity.", "search": "The learned potential OrbMol-v2 searched each molecule's shapes, conformers and spins. It sought the path from random guesses with the bonds half made, and by drawing the free molecules together, and followed each saddle down on both sides. Isomers of one complex are taken to interconvert freely.", "structures": "The lowest few forms of each molecule and the lowest path's saddles were relaxed in ωB97X-D3(BJ), in def2-TZVP with def2-SVP on C and H. So were that path's intermediates, and the reactants' complex and the deepest one where the potential binds them by over 34 kJ/mol, in one whole spin. That functional also gave the harmonic vibrations (by finite differences), the dipoles, the Mayer bond orders and the Hirshfeld charges, whose free atoms are spherical, spin-restricted Hartree–Fock ones.", "energies": "Single points on those structures in def2-TZVPD, with no counterpoise correction. ωB97M-V is the main method, and each molecule has the spin that is lowest in it. Open shells are unrestricted, and so is a singlet saddle, pair's complex or molecule with a partly filled d shell, where ωB97X-D3(BJ) finds that lower. Those states were tested for stability only in that functional, from which the others start. The d⁰ molecules of Cr, Ru and Os were tested too, unless a doubt says otherwise, but are taken as open shells only where all four functionals prefer that by 8 kJ/mol or more, since exact exchange favours it. Other singlet molecules are restricted and untested. r²SCAN has no exact exchange, and usually puts barriers too low. Spin–orbit coupling is left out, but for the levels of free O, OH and halogen atoms, which are from separate first-order PBE0 runs in our DFT code.", "CCSD(T)": "On restricted Hartree–Fock orbitals with a frozen core, in def2-TZVPP, plus MP2's change on going to def2-QZVPP. It isn't extrapolated to a complete basis. Transition metals' outer s and p shells, and the d shells of Ga to Br and In to I, are correlated in these valence bases with no counterpoise correction, which overbinds their saddles and complexes (by up to 26 kJ/mol, or 39%, in a few tests in MP2).", "thermal_terms": "Ideal gases at 1 bar, of rigid rotors with unscaled harmonic vibrations, each in one conformer. The entropy of modes under about 100 cm⁻¹ is damped by Grimme's formula. All the methods share these terms.", "rates": "Transition-state theory from the free reactants over each saddle, with Eckart's tunnelling. That is in series with their meeting, as hard spheres 5 Å across, and with the products' parting, by detailed balance with such a meeting (or for a single product, with its falling apart at kT/h). They're forward rates, in the limit of high pressure, with any complex in a steady state. An error of 10 kJ/mol changes one eightfold at 300 °C. The shared entropies' error can be tenfold too, and isn't in the spread."}, "known_errors": ["Against measurements on small molecules, ωB97M-V missed three of our five marks. Its reaction enthalpies are off by 7 kJ/mol on average (8%) in 27 cases with no transition metal, which passed, and by 20 (24%) in 14 with one, which missed. Its 16 rates of abstraction are off threefold on average, which passed. Its 12 other rates are off twentyfold, and their changes between like cases by 106%, which missed. The worst are its only two of transition metals: Ti(NMe2)4 with NH3 is ten million times too slow, for no known reason, and Fe(CO)4 with H2, which changes spin, 20,000 times too fast. Its 20 activation energies are off by 7 kJ/mol (42%), which missed. In that order CCSD(T), which lacks that Ti case, is off by 6%, 16%, elevenfold, eightfold and 21%. Four more cases have no calculated rate. Nearly all the rates are of silanes and germanes, and none is of Mo, W, Ru, Rh or Ir, nor of an exchange between centres, a silylation, an addition to an oxo or a transfer of O.", "In 47 random cases with a rate, most of them small, a separate search from other random starts gave one over ten times higher in 1 (2%), by 300,000 times, and over ten times lower in 2.", "DFT refines only the potential's lowest saddle for a stage, unless that fails. "], "molecules": {"TaF5": {"spin": "singlet", "reacting_bonds": ["Ta–F 1.85 Å, order 1.07"], "charges_e": ["Ta +1.04"], "dipole_D": 0.01, "symmetry_number": 6}, "H2O2": {"spin": "singlet", "reacting_bonds": ["H–O 0.97 Å, order 0.98"], "dipole_D": 1.85, "symmetry_number": 2}, "Ta(OOH)F4": {"spin": "singlet", "reacting_bonds": ["Ta–O 1.96 Å, order 0.92; summed over that group's 2 donor atoms, 1.30"], "charges_e": ["Ta +0.93"], "dipole_D": 2.35, "symmetry_number": 1}, "HF": {"spin": "singlet", "reacting_bonds": ["H–F 0.93 Å, order 0.97"], "dipole_D": 1.9, "symmetry_number": 1}}, "reaction_enthalpy_at_298_K_kJ_mol": {"ωB97M-V": 16.0, "PW6B95-D3(BJ)": 14.6, "PBE0-D3(BJ)": 17.0, "r²SCAN-D4": 13.8, "CCSD(T)": 6.8, "range": "10.2 kJ/mol, 75% of their mean size", "signs": "agree"}, "of_which_zero_point_kJ_mol": -4.2, "reaction_entropy_at_298_K_J_mol_K": -14.1, "ωB97M-V_reaction_free_energy_at_1_bar_kJ_mol": {"100 °C": 21.3, "200 °C": 22.6, "300 °C": 23.7, "400 °C": 24.6}, "paths": [{"whole_spin": "singlet", "tries": 264, "path": "The lowest found. A lower one may exist.", "stages": [{"saddle_between": "the reactants' complex and the products' complex, by descents in DFT", "imaginary_mode_cm-1": "337i", "enthalpy_over_the_free_reactants_at_298_K_kJ_mol": {"ωB97M-V": 11.7, "PW6B95-D3(BJ)": 17.4, "PBE0-D3(BJ)": 14.0, "r²SCAN-D4": 2.3, "CCSD(T)": 10.4, "range": "15.1 kJ/mol, 135% of their mean size", "signs": "agree"}, "of_which_zero_point_kJ_mol": -2.4, "entropy_at_298_K_J_mol_K": -155.7, "parting": ["Ta–F 2.21 Å, order 0.41", "H–O 1.36 Å, order 0.31"], "forming": ["Ta–O 2.08 Å, order 0.68; summed over that group's 2 donor atoms, 0.74", "H–F 1.07 Å, order 0.62"], "charge_on_the_first_reactants_atoms_e": -0.04, "structure_Å": "Ta 0.00 0.00 0.00; F 1.73 -0.66 0.02; F 0.42 1.36 -1.21; F -0.91 -1.02 -1.23; F 0.70 1.43 1.53; F -0.51 -1.04 1.48; O -1.43 1.28 0.80; H -0.32 1.73 1.44; O -1.96 2.20 -0.17; H -2.90 2.16 0.06"}], "lowest_complexes_found": [{"what": "the reactants' complex", "enthalpy_over_the_free_reactants_at_298_K_kJ_mol": {"ωB97M-V": -82.4, "PW6B95-D3(BJ)": -75.7, "PBE0-D3(BJ)": -73.8, "r²SCAN-D4": -81.5, "range": "8.6 kJ/mol, 11% of their mean size", "signs": "agree"}, "entropy_at_298_K_J_mol_K": -151.1, "parting": ["Ta–F 1.91 Å, order 0.90", "H–O 0.98 Å, order 0.94"], "forming": ["Ta–O 2.30 Å, order 0.33; summed over that group's 2 donor atoms, 0.36", "H–F 1.91 Å, order 0.04"], "charge_on_the_first_reactants_atoms_e": -0.2}]}], "rates": {"°C": [100, 200, 300, 400], "log10_rate_constant_cm3_per_molecule_and_s": {"ωB97M-V": [-16.2, -15.7, -15.3, -15.0], "PW6B95-D3(BJ)": [-17.0, -16.3, -15.8, -15.4], "PBE0-D3(BJ)": [-16.5, -15.9, -15.5, -15.2], "r²SCAN-D4": [-14.9, -14.6, -14.4, -14.3], "CCSD(T)": [-16.0, -15.5, -15.2, -14.9], "range": [2.1, 1.7, 1.4, 1.1]}, "ωB97M-V_log10_chance_per_collision": [-6.8, -6.3, -6.0, -5.7], "ωB97M-V_limited_at_300_°C_by": "a saddle", "ωB97M-V_tunnelling_factor_at_the_highest_saddle": [1.0, 1.0, 1.0, 1.0]}, "run_times": ["search over shapes, conformers and spins, with the learned potential OrbMol-v2, 4 runs (2 to 8 atoms): 12 to 29 s each on 4 vCPUs (AMD EPYC).", "ωB97X-D3(BJ) relaxations and vibrations, and single points in four functionals, in PySCF, 2 runs (6 to 8 atoms): 149 to 454 s each on 8 vCPUs (AMD EPYC).", "ωB97X-D3(BJ) relaxations and vibrations, and single points in four functionals, in PySCF, 2 runs (2 to 4 atoms): 10 to 23 s each on 4 vCPUs (AMD EPYC).", "search for a reaction's path, with the learned potential OrbMol-v2, 2 runs (10 atoms): 157 to 492 s each on 16 vCPUs (AMD EPYC, Intel Xeon).", "ωB97X-D3(BJ) saddle search and vibrations, and single points in four functionals, in PySCF (10 atoms): 1,473 s on 8 vCPUs (AMD EPYC).", "ωB97X-D3(BJ) relaxation of a complex, its vibrations, and single points in four functionals, in PySCF (10 atoms): 560 s on 8 vCPUs (AMD EPYC).", "CCSD(T) in a triple-zeta basis, and MP2 in that and a quadruple-zeta one, in PySCF, 2 runs (8 to 10 atoms): 1,206 to 1,621 s each on 16 vCPUs (AMD EPYC, Intel Xeon).", "CCSD(T) in a triple-zeta basis, and MP2 in that and a quadruple-zeta one, in PySCF (6 atoms): 641 s on 8 vCPUs (AMD EPYC).", "CCSD(T) in a triple-zeta basis, and MP2 in that and a quadruple-zeta one, in PySCF, 2 runs (2 to 4 atoms): 4 to 10 s each on 4 vCPUs (AMD EPYC)."]}